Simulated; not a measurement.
{"formula": "BaCr2S4", "space_group": "Pmmn", "property": "magnetic ground state among collinear orders", "method": {"name": "r²SCAN", "program": "dft", "known_error": "On insulators without a U in our tests, it told rightly whether a magnet has a net moment or is an antiferromagnet in 124 of 135, missed measured ordered moments by 0.4 μB on average, and gave an order to 9 of 22 that really have none. Its competing phases and elements may have used one too. Put on one zero, their energies agreed within 0.13 meV per atom in nine of ten, but about one magnetic run in fifty ended in another state."}, "notes": ["The moments are spins alone, and a site's is that within a sphere whose radius is about 0.4 of its atom's shortest bond.", "A label such as Cr1 counts that element's sites, in the structure's order."], "caution": "Some of these results are doubtful; see the notes after them.", "values": {"magnetic_order": "antiferromagnetic", "kind_of_order_is_decided_in_this_method": false, "net_moment_μB_per_formula_unit": 0.0, "site_moments_μB": {"Cr1": [2.79, -2.79], "Cr2": [2.78, -2.78], "S1": [0.06, -0.06], "S2": [0.06, -0.06], "S3": [0.06, -0.06]}, "list_of_orders": [{"order": "the ground state's order (spins opposed in none of the Cr1–Cr2 pairs at 3.56 Å, none of the Cr1–Cr1 pairs at 3.56 Å, none of the Cr2–Cr2 pairs at 7.13 Å and 1/3 at 7.17 Å)", "energy_meV_per_magnetic_atom": -0.3}, {"order": "parallel spins", "energy_meV_per_magnetic_atom": 0}, {"order": "spins opposed in 1/4 of the Cr1–Cr2 pairs at 3.56 Å, half of the Cr1–Cr1 pairs at 3.56 Å, all of the Cr2–Cr2 pairs at 7.13 Å and half at 7.17 Å", "energy_meV_per_magnetic_atom": 7.0}, {"order": "spins opposed in all of the Cr1–Cr2 pairs at 3.56 Å, none of the Cr1–Cr1 pairs at 3.56 Å, none of the Cr2–Cr2 pairs at 7.13 Å and 1/3 at 7.17 Å", "energy_meV_per_magnetic_atom": 15.3}]}, "structure": {"origin_choice": 2, "cell": {"a": 7.128, "b": 14.455, "c": 6.19}, "sites": [["Ba", "2a", 0.25, 0.25, 0.1391], ["Ba", "2b", 0.25, 0.75, 0.4689], ["Cr", "4c", 0, 0, 0], ["Cr", "4e", 0.25, 0.0019, 0.4971], ["S", "4e", 0.25, 0.0891, 0.826], ["S", "4e", 0.25, 0.5875, 0.1615], ["S", "8g", 0.001, 0.5905, 0.6662]], "relaxed_in": "r²SCAN", "starting_structure": "a guess, made by putting other elements into another crystal's structure, and relaxing or resizing it with learned potentials"}, "ground_state": {"method": "r²SCAN", "program": "dft", "energy_above_hull_meV_per_atom": 0}, "notes_on_the_results": {"notes": ["By their coarse meshes of k-points, the list's energies can be several meV off.", "The magnetic order is undecided, since the lowest states are too close to rank with confidence. One of them has a net moment of 6.0 μB per formula unit, and the values are for another. Spins are parallel out to 7.14 Å, and opposed in 1/3 of the Cr2–Cr2 pairs at 7.17 Å and in all of the Cr1–Cr1 pairs at 7.23 Å. The spins form alternating (010) layers, 7.2 Å apart.", "This is the lowest state found from 44 collinear starts. The list's distances and energies, per Cr, are from rougher runs with fewer k-points, on the structure relaxed from parallel spins. With the full k-points, and relaxed only where that promised a gain, this state lies 0.3 meV per Cr below parallel spins. Relaxing this order promised next to no gain, so its structure is the one to which the parallel start relaxed. The gap depends on the order: in r²SCAN and on the same k-points, another state, with a net moment of 6.0 μB per formula unit, has a gap that is 0.25 eV narrower. The list leaves out further states, from +8.3 up.", "Without a U, the gap in r²SCAN of a compound with moments on an open d shell can be several times too narrow."]}}